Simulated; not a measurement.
{"formula": "Ba3Y2MoO9", "space_group": "C2/c", "property": "elastic stiffness", "method": {"name": "r²SCAN, from the stresses under small strains with the atoms relaxed, at 0 K", "program": "dft", "known_error": "In our tests of r²SCAN on semiconductors and insulators without moments, the bulk modulus was typically 6% from the measured one (167 crystals), and the shear modulus 4%, mostly too high (57)."}, "notes": ["The remaining notes are on the crystal's structure and ground state.", "The gap in r²SCAN is typically 20 to 30% too narrow, by our tests."], "caution": "Some of these results are doubtful; see the notes after them.", "values": {"bulk_modulus_GPa": null, "shear_modulus_GPa": null, "young_modulus_GPa": null, "poisson_ratio": null, "elastically_stable": null, "elastic_constants_GPa": null, "density_g_per_cm3": 5.96}, "structure": {"cell": {"a": 10.475, "b": 5.981, "c": 14.75, "beta": 90.59}, "sites": [["Ba", "4e", 0, 0.0021, 0.25], ["Ba", "8f", 0.1657, 0.4988, 0.4132], ["Y", "8f", 0.1677, 0.4979, 0.6669], ["Mo", "4a", 0, 0, 0], ["O", "4e", 0, 0.4862, 0.25], ["O", "8f", 0.065, 0.2598, 0.5623], ["O", "8f", 0.0895, 0.1951, 0.0837], ["O", "8f", 0.1494, 0.0023, 0.4239], ["O", "8f", 0.23, 0.1955, 0.7338]], "relaxed_in": "r²SCAN", "starting_structure": "a guess, made by putting other elements into another crystal's structure, and relaxing or resizing it with learned potentials"}, "ground_state": {"method": "r²SCAN", "program": "dft", "energy_above_hull_meV_per_atom": 0, "magnetic_order": "none"}, "notes_on_the_results": {"notes": ["A strain of about 1% moves atoms by up to 0.36 Å, too far for the stresses to be taken as linear in it, so there are no reliable elastic constants. The crystal is very soft along that motion, or unstable. Atoms of the site O5, counting that element's sites in the structure's order, move furthest, one of them roughly along [11−1], under the strain ε₅ = +1.5%, ε₆ = −1.5% (x along a and y in the plane of a and b).", "A linear fit to the stresses all the same gives, in GPa, C₁₁ = 229, C₁₂ = 82.4, C₁₃ = 89.2, C₂₂ = 193, C₂₃ = 86.7, C₃₃ = 203, C₄₄ = 65.2, C₅₅ = 40.2, C₆₆ = 46.1, C₁₅ = −1.5, C₂₅ = −13.8, C₃₅ = −1.7, C₄₆ = 13.0 (atoms relaxed under strains of about 1%, x along a and y in the plane of a and b). Hill's mean of those gives a bulk modulus of 126 GPa and a shear modulus of 52.8 GPa. These numbers may be far off, and don't count as results."]}, "run_times": {"this_property": ["r²SCAN relaxation in a fixed cell for the elastic constants, 8 runs (30 atoms, 50 k-points): from 29 s (5 steps) to 49 s (7 steps) on 16 vCPUs (AMD EPYC), summing to 5.1 min."]}}